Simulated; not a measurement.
{"formula": "MgPt4Ge2", "space_group": "P4_2/mnm", "property": "orbital make-up of the electronic states", "method": {"name": "r²SCAN, with Löwdin's projections of the states", "program": "our DFT code", "known_error": "In our tests on 61 crystals, our DFT code and VASP agreed within 0.05 eV on a centre and 1 point on a share nine times in ten, but another choice of orbitals often changes a share by 10 to 60% of itself, and typically moves a centre by 0.1 eV, or by 0.3 for an early metal's d and 0.7 for a metal's p."}, "notes": ["Our DFT code projects the states on free atoms' orbitals, made orthogonal by Löwdin's method, and our own script averages over energy, so counts and shares are approximate.", "A shell's centre is the mean energy of the middle 80% of its filled states, over all its element's atoms, and its marks are the means around their 10% and 90% points. Its count includes its share of the bonds, so a formally empty shell has one too.", "Energies are from the Fermi level, and states are counted down to −12 eV, or −17 for Ge 4s and Ge 4p. A shell may have gaps between its marks, so its centre is a mean and needn't be a level. Weight in a distant band can pull a mark far out, and the centre too.", "Densities of states are of both spins, and are converged to about 5%, except beside narrow peaks and in dips. Those at the Fermi level are averaged over about 0.1 eV, so beside a steep edge they take in its tail.", "The rest of the states lies in shells that aren't named, such as most elements' outer s, or in no orbital, as between the atoms. Most metals' empty p shells aren't projected on, so their neighbours' counts and shares take in part of that weight.", "These states are calculated without spin–orbit coupling, which would split Pt 5d."], "structure": {"cell": {"a": 7.923, "c": 3.756}, "sites": [["Mg", "2a", 0, 0, 0], ["Pt", "8i", 0.1885, 0.5594, 0], ["Ge", "4f", 0.2592, 0.2592, 0]], "relaxed_in": "r²SCAN", "starting_structure": "a guess, made by putting other elements into a known structure and scaling its cell"}, "values": {"filled_shells": {"Pt 5d": {"electrons_per_atom": 9.1, "centre_eV": -3.66, "lower_mark_eV": -6.0, "upper_mark_eV": -1.5}, "Ge 4s": {"electrons_per_atom": 1.5, "centre_eV": -10.02, "lower_mark_eV": -11.6, "upper_mark_eV": -2.9}, "Ge 4p": {"electrons_per_atom": 3.0, "centre_eV": -4.92, "lower_mark_eV": -7.1, "upper_mark_eV": -1.1}}, "states_at_the_fermi_level_per_eV_per_atom": 0.49, "mean_states_per_eV_per_atom_in_ranges_from_the_fermi_level": {"−1.5 to 0 eV": 0.44, "−0.3 to 0 eV": 0.47, "0 to 0.3 eV": 0.41, "0 to 1.5 eV": 0.33}, "shares_at_the_fermi_level_percent": {"Pt 5d": 46, "Ge 4p": 29, "Ge 4s": 6, "the rest": 19}, "states_at_the_fermi_level_per_eV_per_atom_of_its_element": {"Pt 5d": 0.4, "Ge 4s": 0.1, "Ge 4p": 0.49}}, "ground_state": {"method": "r²SCAN", "program": "our DFT code", "energy_above_hull_meV_per_atom": 169, "magnetic_order": "none"}, "notes_on_the_results": {"notes": ["Within 1.5 eV of the Fermi level the density of states, per eV and atom and averaged over about 0.1 eV, is highest (0.92) at the lower end of that range. Within 1.5 eV of the Fermi level it is lowest (0.24) at +1.45 eV."]}, "run_times": {"this_property": ["Our DFT code, r²SCAN single point with density of states (14 atoms, 250 k-points, 1,458-point k-mesh for the density of states): 21 s on 16 vCPUs (AMD EPYC)."]}}